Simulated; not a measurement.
{"series": "Ta clusters on bare ZrN(100)", "what_changes": "the number of atoms", "about": "These values are gathered from the members' own records, and the series may have further members that aren't given here. A pair of members is compared in the methods that have both. The methods disagree on it if two put it in opposite orders, each by more than any stated margin, and it's otherwise too close to tell if one is within that margin. Signs are counted likewise. A percentage is null where the mean size is within the margin. Agreement between methods doesn't show that they're right.", "quantities": [{"quantity": "binding of the last atom, against a lone adatom, in eV", "methods_and_checks": ["Slab DFT in our DFT code, on the lowest flat and heaped clusters that a search with learned potentials and DFT found. Each semilocal method relaxed those, and any hybrid's or VASP's values are single points. A positive binding is a gain. One that breaks or much stretches a bond of the slab counts as reacted, and is used only where no other was found, or where most clusters react. A cluster is heaped if an atom sits on top of others, or stands over 1.2 Å above one and clearly further from the slab, so an upright one counts. Any other is called flat, and can be tilted, puckered or even three-dimensional. Either may be a saddle. This method missed our own marks against measurements. In r²SCAN+rVV10, dimers' binding on metals had a median error of 47% (0.09 eV; always guessing the measured median gives 34%), too strong in 6 of 14, with the right sign in 10 of 11 changes over 0.1 eV. Lone atoms' binding, nearly all on metals, had a median error of 26% (0.53 eV; always guessing the measured median gives 15%), too strong in 21 of 26, with the right sign in 48 of 62 changes over 0.1 eV. Whether the flat cluster of six is the lower gave the observed wetting in 50 of 59 pairs, and wrongly said 'wets' in 9 and 'does not wet' in 0, while guessing that metals alone are wetted gets 50. No nitride, silica or passivated face was among these. The search can miss a form's lowest cluster, and the slab, its mesh or a sheet's cell can be too small. A search of twice the effort from another seed, on 25 random pairs whose surface mostly stays intact, ended over 0.1 eV lower for 8 of 129 structures and as much higher for 1 (by at most 1.2 eV, or 11% of that one's binding against free atoms). It found 6 forms that the first hadn't, and missed 3. With a denser mesh (and a metal one layer thicker) or a wider sheet, the binding per atom of 12 clusters of four against free atoms moved by at most 0.09 eV (2%). Heaped less flat moved by at most 0.11 eV (10% of its mean size), but for one case whose new search missed the lowest heap, by 2.0 eV."], "members": [{"member": "2 atoms", "r²SCAN+rVV10": 2.03, "RPBE": 2.16, "PBEsol": 2.37}, {"member": "3 atoms", "r²SCAN+rVV10": 1.67, "RPBE": 1.54, "PBEsol": 1.68}, {"member": "4 atoms", "note": "Its own record lists doubts.", "r²SCAN+rVV10": 3.3, "RPBE": 3.3, "PBEsol": 3.63}, {"member": "5 atoms", "note": "Its own record lists doubts.", "r²SCAN+rVV10": 1.62, "RPBE": 1.97, "PBEsol": 1.74}, {"member": "6 atoms", "note": "Its own record lists doubts.", "r²SCAN+rVV10": 2.56, "RPBE": 2.19, "PBEsol": 2.73}], "agreement": {"margin": 0.05, "all methods": {"on_each_member's_sign": {"agree": 5, "disagree": 0}, "on_each_pair's_order": {"agree": 8, "disagree": 0, "too_close_to_tell": 2}}, "RPBE against r²SCAN+rVV10": {"on_each_member's_sign": {"agree": 5, "disagree": 0}, "on_each_pair's_order": {"agree": 8, "disagree": 0, "too_close_to_tell": 2}, "mean_difference": -0.004, "mean_absolute_difference_as_percent_of_the_mean_size": 8.8, "mean_absolute_difference_in_changes_between_members_as_percent_of_their_mean_size": 40.0}, "PBEsol against r²SCAN+rVV10": {"on_each_member's_sign": {"agree": 5, "disagree": 0}, "on_each_pair's_order": {"agree": 9, "disagree": 0, "too_close_to_tell": 1}, "mean_difference": 0.194, "mean_absolute_difference_as_percent_of_the_mean_size": 8.7, "mean_absolute_difference_in_changes_between_members_as_percent_of_their_mean_size": 20.5}}}, {"quantity": "energy per atom over the bulk metal, in eV", "methods_and_checks": ["Slab DFT in our DFT code, on the lowest flat and heaped clusters that a search with learned potentials and DFT found. Each semilocal method relaxed those, and any hybrid's or VASP's values are single points. A positive binding is a gain. One that breaks or much stretches a bond of the slab counts as reacted, and is used only where no other was found, or where most clusters react. A cluster is heaped if an atom sits on top of others, or stands over 1.2 Å above one and clearly further from the slab, so an upright one counts. Any other is called flat, and can be tilted, puckered or even three-dimensional. Either may be a saddle. This method missed our own marks against measurements. In r²SCAN+rVV10, dimers' binding on metals had a median error of 47% (0.09 eV; always guessing the measured median gives 34%), too strong in 6 of 14, with the right sign in 10 of 11 changes over 0.1 eV. Lone atoms' binding, nearly all on metals, had a median error of 26% (0.53 eV; always guessing the measured median gives 15%), too strong in 21 of 26, with the right sign in 48 of 62 changes over 0.1 eV. Whether the flat cluster of six is the lower gave the observed wetting in 50 of 59 pairs, and wrongly said 'wets' in 9 and 'does not wet' in 0, while guessing that metals alone are wetted gets 50. No nitride, silica or passivated face was among these. The search can miss a form's lowest cluster, and the slab, its mesh or a sheet's cell can be too small. A search of twice the effort from another seed, on 25 random pairs whose surface mostly stays intact, ended over 0.1 eV lower for 8 of 129 structures and as much higher for 1 (by at most 1.2 eV, or 11% of that one's binding against free atoms). It found 6 forms that the first hadn't, and missed 3. With a denser mesh (and a metal one layer thicker) or a wider sheet, the binding per atom of 12 clusters of four against free atoms moved by at most 0.09 eV (2%). Heaped less flat moved by at most 0.11 eV (10% of its mean size), but for one case whose new search missed the lowest heap, by 2.0 eV."], "members": [{"member": "2 atoms", "r²SCAN+rVV10": 2.48, "RPBE": 2.42, "PBEsol": 2.46}, {"member": "3 atoms", "r²SCAN+rVV10": 2.26, "RPBE": 2.27, "PBEsol": 2.3}, {"member": "4 atoms", "note": "Its own record lists doubts.", "r²SCAN+rVV10": 1.74, "RPBE": 1.75, "PBEsol": 1.73}, {"member": "5 atoms", "note": "Its own record lists doubts.", "r²SCAN+rVV10": 1.77, "RPBE": 1.7, "PBEsol": 1.76}, {"member": "6 atoms", "note": "Its own record lists doubts.", "r²SCAN+rVV10": 1.63, "RPBE": 1.64, "PBEsol": 1.62}], "agreement": {"margin": 0.04, "all methods": {"on_each_member's_sign": {"agree": 5, "disagree": 0}, "on_each_pair's_order": {"agree": 9, "disagree": 0, "too_close_to_tell": 1}}, "RPBE against r²SCAN+rVV10": {"on_each_member's_sign": {"agree": 5, "disagree": 0}, "on_each_pair's_order": {"agree": 9, "disagree": 0, "too_close_to_tell": 1}, "mean_difference": -0.02, "mean_absolute_difference_as_percent_of_the_mean_size": 1.6, "mean_absolute_difference_in_changes_between_members_as_percent_of_their_mean_size": 10.4}, "PBEsol against r²SCAN+rVV10": {"on_each_member's_sign": {"agree": 5, "disagree": 0}, "on_each_pair's_order": {"agree": 9, "disagree": 0, "too_close_to_tell": 1}, "mean_difference": -0.002, "mean_absolute_difference_as_percent_of_the_mean_size": 0.9, "mean_absolute_difference_in_changes_between_members_as_percent_of_their_mean_size": 5.4}}}, {"quantity": "heaped less flat, for the whole cluster (positive if flat is lower), in eV", "methods_and_checks": ["Slab DFT in our DFT code, on the lowest flat and heaped clusters that a search with learned potentials and DFT found. Each semilocal method relaxed those, and any hybrid's or VASP's values are single points. A positive binding is a gain. One that breaks or much stretches a bond of the slab counts as reacted, and is used only where no other was found, or where most clusters react. A cluster is heaped if an atom sits on top of others, or stands over 1.2 Å above one and clearly further from the slab, so an upright one counts. Any other is called flat, and can be tilted, puckered or even three-dimensional. Either may be a saddle. This method missed our own marks against measurements. In r²SCAN+rVV10, dimers' binding on metals had a median error of 47% (0.09 eV; always guessing the measured median gives 34%), too strong in 6 of 14, with the right sign in 10 of 11 changes over 0.1 eV. Lone atoms' binding, nearly all on metals, had a median error of 26% (0.53 eV; always guessing the measured median gives 15%), too strong in 21 of 26, with the right sign in 48 of 62 changes over 0.1 eV. Whether the flat cluster of six is the lower gave the observed wetting in 50 of 59 pairs, and wrongly said 'wets' in 9 and 'does not wet' in 0, while guessing that metals alone are wetted gets 50. No nitride, silica or passivated face was among these. The search can miss a form's lowest cluster, and the slab, its mesh or a sheet's cell can be too small. A search of twice the effort from another seed, on 25 random pairs whose surface mostly stays intact, ended over 0.1 eV lower for 8 of 129 structures and as much higher for 1 (by at most 1.2 eV, or 11% of that one's binding against free atoms). It found 6 forms that the first hadn't, and missed 3. With a denser mesh (and a metal one layer thicker) or a wider sheet, the binding per atom of 12 clusters of four against free atoms moved by at most 0.09 eV (2%). Heaped less flat moved by at most 0.11 eV (10% of its mean size), but for one case whose new search missed the lowest heap, by 2.0 eV."], "members": [{"member": "4 atoms", "note": "Its own record lists doubts.", "r²SCAN+rVV10": 3.04, "RPBE": 2.29, "PBEsol": 3.21}, {"member": "5 atoms", "note": "Its own record lists doubts.", "r²SCAN+rVV10": -0.11, "RPBE": -0.5, "PBEsol": -0.21}, {"member": "6 atoms", "note": "Its own record lists doubts.", "r²SCAN+rVV10": 1.04, "RPBE": 0.43, "PBEsol": 0.96}], "agreement": {"margin": 0.05, "all methods": {"on_each_member's_sign": {"agree": 3, "disagree": 0}, "on_each_pair's_order": {"agree": 3, "disagree": 0}}, "RPBE against r²SCAN+rVV10": {"on_each_member's_sign": {"agree": 3, "disagree": 0}, "on_each_pair's_order": {"agree": 3, "disagree": 0}, "mean_difference": -0.583, "mean_absolute_difference_as_percent_of_the_mean_size": 41.8, "mean_absolute_difference_in_changes_between_members_as_percent_of_their_mean_size": 11.4}, "PBEsol against r²SCAN+rVV10": {"on_each_member's_sign": {"agree": 3, "disagree": 0}, "on_each_pair's_order": {"agree": 3, "disagree": 0}, "mean_difference": -0.00333, "mean_absolute_difference_as_percent_of_the_mean_size": 8.4, "mean_absolute_difference_in_changes_between_members_as_percent_of_their_mean_size": 8.6}}}]}